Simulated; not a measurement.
{"material": "Pm-3m ScAl₃(110) on I4/mmm Th₂N₂Te(103)", "family": "metals on semiconductors and insulators", "design": {"substrate": "Th2N2Te", "film": "ScAl3", "fit": 1}, "method": "One abrupt interface between two stoichiometric slabs in vacuum, at 0 K, with the film strained to the substrate. Indices are on the axes of each space group's standard setting. Each crystal was relaxed beforehand in r²SCAN+rVV10 in VASP. The learned potential PET-MAD ranked its faces and endings, and with D3 chose the arrangement, and but for magnetic metals and some other magnets set the film's thinning and inner displacements and each slab's far face, which DFT holds as they are. r²SCAN+rVV10 in our DFT code (PAW, 480 eV, dipole correction) relaxed up to 6 Å on each side of the interface, and the same atoms of each slab alone, for up to three pairs of endings. The values are those of the pair with the highest work of separation less the cost of its two cuts, which is the potential's less what the bare slabs gain in DFT. Band edges are those of the unstrained bulk crystals in HSE06, plus any spin–orbit shift from r²SCAN in VASP, lined up by the atoms' potentials in each slab's middle, and followed to the interface along any field there.", "check_against_measurements": {"summary": "The barriers were compared with published measurements on 249 pairs, whatever face was measured and with a pair's two barriers related by its measured gap, and were 0.45 eV off for electrons and 0.53 for holes (root mean square), with the largest misses on wide gaps. Their differences between two substrates under one metal beat predicting none, though for electrons only narrowly without the gaps of over 5 eV, but those between two metals on one substrate didn't: they were 0.44 eV off against 0.38, though 70% of those measured at 0.2 eV or more had the right sign. The works were compared with those of 62 pairs, mostly from liquid drops on ceramics or glass and then raised by 28% (the median by which the solid metals' calculated surface energies exceed their liquids' measured surface tensions), and were 0.76 J/m² too high on average, most of all on nitrides, SiC and diamond, and their differences were worse than predicting none (1.04 against 0.54 J/m²). The dipole is unchecked. Where two metals' barriers were calculated to differ by 0.65 eV or more, the measured difference was typically a third of that, so a ranking of metals is the calculation's, and may not hold in real contacts. The 25 electron barriers that were calculated at 0.6 eV or less, with 1.5 eV or more for holes, were 0.5 eV too low on average. About a fifth of the library was added after this comparison: most of its magnets, ordered alloys and semimetals, every crystal of over 24 atoms, and those with Pr, Nd or a noble gas. Eleven electron barriers with those metals, seven of them Cr's, were then 0.77 eV off, or 0.43 without Cr on BN, which was 2.2 eV too low. Three more were stopped unfinished.", "properties": {"electron barrier": {"bar": "missed, with an error in a change of substrate of 0.63 eV, against a bar of 0.40 and 1.31 for predicting no change", "least_change_taken_as_resolved": "0.65 eV"}, "hole barrier": {"bar": "missed, with an error in a change of substrate of 0.80 eV, against a bar of 0.40 and 1.71 for predicting no change", "least_change_taken_as_resolved": "0.8 eV"}}, "failed": {"a barrier's change between two metals on one substrate": "an error of 0.44 eV, against a bar of 0.40 and 0.38 for predicting no change", "work of separation": "an error in a change of 1.04 J/m², against a bar of 0.45 and 0.54 for predicting no change"}}, "known_limit": "Against measurements of liquid metals on crystals with a gap, this method's works of separation did worse than predicting no change. They are those of ideal, clean faces, and can be many times the measured ones, above all on diamond, SiC and nitrides. Our DFT code often warns that a k-mesh, which is shifted off Γ, lacks the crystal's symmetry. For 107 bulk crystals with that warning, the HSE06 gaps were within 0.1 eV of VASP's. Its effect on the slabs is untested.", "warnings": ["Nothing tests how far the two crystals would react in time, or whether this interface could be grown. Other faces, endings or oxygen contents can give very different values."], "substrate": {"formula": "Th2N2Te", "space_group": "I4/mmm", "lattice_lengths_A": [4.096, 4.096, 13.086], "face": "(103)", "cells_in_the_ending": 1, "outer_planes_before_relaxing": "N, Th₂Te at 0.7 Å, N at 1.5 Å, N at 3.0 Å", "on_the_relaxed_bare_face": "each element's outermost atom lies at a depth of 0.0 Å for N, 0.7 Å for Th and 0.7 Å for Te", "hse06_gap_eV": 2.05, "r2scan_rvv10_gap_without_spin_orbit_coupling_eV": 1.98, "spin_orbit_coupling_included": true, "bare_ionisation_energy_eV": 4.38, "bare_electron_affinity_eV": 2.33}, "film": {"formula": "ScAl3", "space_group": "Pm-3m", "lattice_lengths_A": [4.079, 4.079, 4.079], "face": "(110)", "cells_in_the_ending": 1, "outer_planes_before_relaxing": "ScAl, Al₂ at 1.4 Å, ScAl at 2.9 Å", "on_the_relaxed_bare_face": "each element's outermost atom lies at a depth of 0.0 Å for Sc and 0.0 Å for Al", "note": "The lattice lengths are the unstrained crystal's, and the bare levels the strained film's.", "bare_work_function_eV": 3.65}, "fit": "3 cells of ScAl₃(110) on 2 of Th₂N₂Te(103), with [001] along [010], in 73.5 Å² and 118 atoms; the film is strained by +3.7% and +0.4% in the plane and −0.6% along its normal", "values": {"electron_barrier_eV": 0.54, "hole_barrier_eV": 1.5, "work_of_separation_J_per_m2": 1.28, "shortest_distance_across_A": 1.96, "interface_dipole_eV": 0.78}, "standard_errors": {"work_of_separation_J_per_m2": 0.02, "electron_barrier_eV": 0.08, "hole_barrier_eV": 0.08, "interface_dipole_eV": 0.14, "shortest_distance_across_A": 0.02}, "definitions": {"electron_barrier_eV": "The substrate's conduction edge less the Fermi level.", "hole_barrier_eV": "The Fermi level less the substrate's valence edge.", "work_of_separation_J_per_m2": "The energy to part the interface into two relaxed slabs, with the film still strained.", "shortest_distance_across_A": "The shortest distance between an atom of the substrate and one of the film.", "interface_dipole_eV": "How far joining raises the film's levels against the substrate's, from where a common vacuum level puts them.", "standard_errors": "Rough allowances for tied endings, a field in a slab, charge in r²SCAN's bands or a semimetal's gap on the k-mesh. They aren't statistical, and leave out the method's own error."}, "search": ["the learned potential PET-MAD, with D3's dispersion, relaxed 32 placings of 2 pairs of endings, and has a work of separation of 1.43 J/m² for this one", "Th₂N₂Te ends, before relaxing and in one cell of its face, in N, Th₂Te at 0.7 Å, N at 1.5 Å, N at 3.0 Å", "ScAl₃ ends, before relaxing and in one cell of its face, in ScAl, Al₂ at 1.4 Å, ScAl at 2.9 Å"], "other_endings": ["in the same DFT with ScAl₃ ending in Al₂, ScAl at 1.4 Å, Al₂ at 2.9 Å, which ranks 0.03 J/m² behind: electron barrier 0.70 eV, hole barrier 1.35 eV, dipole +1.06 eV and work of separation 1.25 J/m², with a bare work function of 4.09 eV for ScAl₃ and Al–N nearest across (its joined cell's furthest atom, of Al, moved 0.37 Å)", "another pair of endings ties with the first, in this ranking or in the potential's alone, so its values could have come first"], "bonding": "shortest distance across 1.96 Å (Al–N, the film's atom first); contacts within 1.17 times their covalent radii and 0.7 Å of both atoms' shortest: Al–N 1.4 per nm² at 1.96 Å, Sc–N 1.4 per nm² at 2.12 Å, Sc–Te 2.7 per nm² at 3.02–3.26 Å, Al–Th 2.7 per nm² at 3.24–3.63 Å, Sc–Th 2.7 per nm² at 3.39–3.65 Å", "structure": {"cell_A": [[4.096, 0.0, 0.0], [0.0, 17.951, 0.0], [0.0, 0.0, 44.8]], "symbols": "N Th Te Th N N Th Te Th N N Th Te Th N N Th Te Th N N Th Te Th N N Th Te Th N N Th Te Th N N Th Te Th N N Th Te Th N N Th Te Th N N Th Te Th N N Th Te Th N N Th Te Th N N Th Te Th N Al Al Sc Al Al Al Sc Al Al Al Sc Al Al Al Sc Al Al Al Sc Al Al Al Sc Al Al Al Sc Al Al Al Sc Al Al Al Sc Al Al Al Sc Al Al Al Sc Al Al Al Sc Al", "substrate_atoms": 70, "positions_from_the_learned_potential_A": [[2.05, 3.99, 6.77], [2.04, 1.73, 7.51], [2.05, 7.84, 7.52], [4.09, 4.74, 7.46], [4.09, 2.58, 8.23], [2.05, 1.25, 9.72], [4.09, 7.96, 10.41], [2.06, 5.01, 10.42], [4.09, 2.04, 10.53], [2.05, 8.82, 11.21], [0.0, 7.43, 12.67], [0.0, 5.2, 13.39], [2.05, 2.24, 13.42], [2.05, 8.26, 13.45], [2.05, 6.03, 14.17], [4.1, 4.63, 15.66], [0.0, 2.39, 16.37], [0.0, 8.41, 16.41], [2.05, 5.46, 16.44], [2.05, 3.22, 17.15], [4.1, 1.82, 18.65], [2.05, 8.56, 19.36], [0.0, 5.61, 19.39], [2.05, 2.65, 19.43], [2.05, 0.42, 20.14], [2.01, 8.03, 21.62], [1.96, 5.81, 22.28], [4.03, 2.76, 22.51], [4.05, 8.87, 22.38], [4.02, 6.63, 23.04], [1.93, 5.23, 24.59], [1.83, 3.08, 25.36], [4.02, 17.85, 25.6], [3.98, 6.13, 25.3], [3.91, 3.88, 26.1], [4.09, 12.96, 6.77], [4.09, 10.71, 7.51], [0.0, 16.82, 7.52], [2.04, 13.72, 7.46], [2.04, 11.56, 8.23], [4.1, 10.22, 9.72], [2.04, 16.93, 10.41], [0.01, 13.99, 10.42], [2.04, 11.02, 10.53], [4.1, 17.8, 11.21], [2.05, 16.41, 12.67], [2.05, 14.17, 13.39], [0.0, 11.22, 13.42], [0.0, 17.24, 13.45], [0.0, 15.0, 14.17], [2.05, 13.6, 15.66], [2.05, 11.37, 16.37], [2.05, 17.39, 16.41], [0.0, 14.43, 16.44], [0.0, 12.2, 17.15], [2.05, 10.8, 18.65], [0.0, 17.54, 19.36], [2.05, 14.58, 19.39], [0.0, 11.63, 19.43], [0.0, 9.39, 20.14], [0.04, 17.0, 21.63], [0.08, 14.77, 22.28], [2.17, 11.84, 22.4], [2.09, 17.83, 22.39], [2.13, 15.59, 23.09], [0.15, 14.14, 24.58], [0.26, 11.98, 25.29], [2.01, 9.08, 25.31], [2.15, 15.0, 25.3], [2.3, 12.73, 26.15], [1.26, 14.57, 38.03], [1.26, 11.38, 38.03], [3.31, 12.97, 36.67], [3.31, 15.97, 36.86], [1.26, 11.47, 35.26], [1.26, 14.48, 35.26], [3.31, 15.97, 33.82], [3.31, 12.98, 33.81], [1.25, 14.46, 32.34], [1.22, 11.49, 32.32], [3.23, 12.97, 30.85], [3.32, 15.96, 30.95], [1.08, 11.4, 29.33], [1.25, 14.58, 29.4], [3.4, 16.15, 28.15], [2.9, 12.98, 27.95], [1.26, 8.58, 38.03], [1.26, 5.4, 38.03], [3.31, 6.99, 36.67], [3.31, 9.98, 36.86], [1.26, 5.49, 35.26], [1.26, 8.49, 35.26], [3.31, 9.98, 33.82], [3.31, 6.99, 33.81], [1.24, 8.53, 32.38], [1.27, 5.48, 32.41], [3.3, 6.99, 31.07], [3.24, 9.99, 30.91], [1.31, 5.52, 29.57], [1.19, 8.45, 29.53], [3.13, 9.82, 27.99], [3.29, 6.94, 28.32], [1.26, 2.6, 38.03], [1.26, 17.36, 38.03], [3.31, 1.01, 36.67], [3.31, 4.0, 36.86], [1.26, 17.46, 35.26], [1.26, 2.51, 35.26], [3.31, 4.0, 33.82], [3.31, 1.01, 33.81], [1.29, 2.51, 32.38], [1.29, 17.47, 32.38], [3.37, 1.02, 30.97], [3.36, 3.99, 30.99], [1.34, 17.54, 29.51], [1.36, 2.54, 29.45], [3.49, 4.04, 28.13], [3.33, 1.16, 28.14]], "relaxed_positions_A": [[2.05, 3.99, 6.77], [2.04, 1.73, 7.51], [2.05, 7.84, 7.52], [4.09, 4.74, 7.46], [4.09, 2.58, 8.23], [2.05, 1.25, 9.72], [4.09, 7.96, 10.41], [2.06, 5.01, 10.42], [4.09, 2.04, 10.53], [2.05, 8.82, 11.21], [0.0, 7.43, 12.67], [0.0, 5.2, 13.39], [2.05, 2.24, 13.42], [2.05, 8.26, 13.45], [2.05, 6.03, 14.17], [4.1, 4.63, 15.66], [0.0, 2.39, 16.37], [0.0, 8.41, 16.41], [2.05, 5.46, 16.44], [2.05, 3.22, 17.15], [4.1, 1.82, 18.65], [2.05, 8.56, 19.36], [0.0, 5.61, 19.39], [2.05, 2.65, 19.43], [2.05, 0.42, 20.14], [2.03, 7.99, 21.62], [2.0, 5.76, 22.32], [4.06, 2.76, 22.47], [4.08, 8.83, 22.4], [4.06, 6.59, 23.07], [1.96, 5.18, 24.61], [1.87, 3.01, 25.4], [4.0, 17.79, 25.39], [4.02, 6.1, 25.36], [3.93, 3.84, 26.14], [4.09, 12.96, 6.77], [4.09, 10.71, 7.51], [0.0, 16.82, 7.52], [2.04, 13.72, 7.46], [2.04, 11.56, 8.23], [4.1, 10.22, 9.72], [2.04, 16.93, 10.41], [0.01, 13.99, 10.42], [2.04, 11.02, 10.53], [4.1, 17.8, 11.21], [2.05, 16.41, 12.67], [2.05, 14.17, 13.39], [0.0, 11.22, 13.42], [0.0, 17.24, 13.45], [0.0, 15.0, 14.17], [2.05, 13.6, 15.66], [2.05, 11.37, 16.37], [2.05, 17.39, 16.41], [0.0, 14.43, 16.44], [0.0, 12.2, 17.15], [2.05, 10.8, 18.65], [0.0, 17.54, 19.36], [2.05, 14.58, 19.39], [0.0, 11.63, 19.43], [0.0, 9.39, 20.14], [0.03, 16.94, 21.61], [0.07, 14.69, 22.28], [2.07, 11.77, 22.37], [2.08, 17.76, 22.42], [2.11, 15.5, 23.06], [0.14, 14.05, 24.56], [0.29, 11.93, 25.37], [2.21, 9.06, 25.29], [2.15, 14.96, 25.31], [2.32, 12.68, 26.2], [1.17, 14.66, 38.14], [1.17, 11.47, 38.14], [3.22, 13.07, 36.78], [3.22, 16.06, 36.98], [1.17, 11.57, 35.37], [1.17, 14.57, 35.37], [3.22, 16.06, 33.93], [3.22, 13.07, 33.92], [1.16, 14.55, 32.43], [1.13, 11.58, 32.4], [3.14, 13.07, 30.94], [3.23, 16.06, 31.04], [0.99, 11.54, 29.39], [1.15, 14.66, 29.48], [3.33, 16.29, 28.21], [2.9, 13.19, 27.99], [1.17, 8.68, 38.14], [1.17, 5.49, 38.14], [3.22, 7.09, 36.78], [3.22, 10.08, 36.98], [1.17, 5.59, 35.37], [1.17, 8.59, 35.37], [3.22, 10.08, 33.93], [3.22, 7.09, 33.92], [1.15, 8.61, 32.47], [1.18, 5.57, 32.5], [3.2, 7.08, 31.14], [3.15, 10.08, 31.0], [1.22, 5.57, 29.65], [1.09, 8.53, 29.6], [3.01, 9.91, 28.08], [3.18, 6.98, 28.36], [1.17, 2.69, 38.14], [1.17, 17.46, 38.14], [3.22, 1.1, 36.78], [3.22, 4.1, 36.98], [1.17, 17.55, 35.37], [1.17, 2.61, 35.37], [3.22, 4.1, 33.93], [3.22, 1.1, 33.92], [1.2, 2.61, 32.5], [1.2, 17.54, 32.47], [3.27, 1.12, 31.11], [3.28, 4.09, 31.09], [1.25, 17.64, 29.61], [1.27, 2.63, 29.65], [3.43, 4.06, 28.19], [3.16, 1.21, 28.27]], "largest_force_eV_per_A": 0.039}, "run_times": ["structure search with the learned potential PET-MAD and D3 (118 atoms): 224 s on 16 vCPUs (AMD EPYC).", "r²SCAN+rVV10 potentials and edges of a bulk crystal in our DFT code (5 atoms): 4 s on 16 vCPUs (AMD EPYC).", "HSE06 band edges of a bulk crystal in our DFT code (5 atoms): 9 s on 16 vCPUs (AMD EPYC).", "r²SCAN+rVV10 relaxation of a slab in our DFT code, 5 runs (48 to 118 atoms): 27 to 539 s each on 16 vCPUs (AMD EPYC).", "r²SCAN+rVV10 single point of a slab in our DFT code, 5 runs (48 to 118 atoms): 11 to 183 s each on 16 vCPUs (AMD EPYC)."]}